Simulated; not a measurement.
{"series": "Local modes of Ga_Al–H_i in α-Al₂O₃, by charge", "what_changes": "the charge", "about": "These values are gathered from the members' own records, and the series may have further members that aren't given here. A pair of members is compared in the methods that have both. The methods disagree on it if two put it in opposite orders, each by more than any stated margin, and it's otherwise too close to tell if one is within that margin. Signs are counted likewise. A percentage is null where the mean size is within the margin. Agreement between methods doesn't show that they're right.", "quantities": [{"quantity": "the harmonic wavenumber of the highest local vibrational mode of the defect's light atoms and their neighbours, in cm⁻¹", "methods_and_checks": ["Plane-wave PAW DFT in VASP, by finite displacements, in cells of 64 to 224 sites. Each method relaxes the defect itself, on one fixed lattice. A mode counts as local only outside the host's phonon bands, so a defect with none may still vibrate faster than one whose mode lies in a gap between them. Another method's value is for the mode that is highest in r²SCAN, though it may not be that method's own highest. It's r²SCAN's value times their ratio, which may be from a smaller cell or fewer k-points. A small v is a vacancy. For modes of H, r²SCAN passed a check against 43 measured lines, mostly stretches, in Si, Ge, III–V and II–VI compounds and oxides. Taking the anharmonic fundamental where one is given, it was 3.3% off on average and 12% at worst, and its changes between defects in one host were 15% off, with the right sign in all 61 that were over 3%. Ten of those stretches have only a harmonic value, which was 5% too high on average. With the same anharmonic shifts, HSE06 was about 4% off (mostly too high), PBEsol 6% (mostly too low) and RPBE 3%."], "members": [{"member": "-1", "note": "In r²SCAN it lies 151% above the host's phonon bands. The light atom with the largest share is H (98%), which is nearest to Ga at 1.58 Å and Al at 1.75 Å.", "r²SCAN": 2197.0, "HSE06": 2192.0, "PBEsol": 2138.0, "RPBE": 2163.0}, {"member": "+1", "note": "In r²SCAN it lies 264% above the host's phonon bands. The light atom with the largest share is H (94%), which is nearest to O at 0.99 Å.", "r²SCAN": 3191.0, "HSE06": 3282.0, "PBEsol": 2902.0, "RPBE": 3079.0}], "agreement": {"margin": 10.0, "all methods": {"on_each_member's_sign": {"agree": 2, "disagree": 0}, "on_each_pair's_order": {"agree": 1, "disagree": 0}}, "HSE06 against r²SCAN": {"on_each_member's_sign": {"agree": 2, "disagree": 0}, "on_each_pair's_order": {"agree": 1, "disagree": 0}, "mean_difference": 43.0, "mean_absolute_difference_as_percent_of_the_mean_size": 1.8, "mean_absolute_difference_in_changes_between_members_as_percent_of_their_mean_size": 9.7}, "PBEsol against r²SCAN": {"on_each_member's_sign": {"agree": 2, "disagree": 0}, "on_each_pair's_order": {"agree": 1, "disagree": 0}, "mean_difference": -174.0, "mean_absolute_difference_as_percent_of_the_mean_size": 6.5, "mean_absolute_difference_in_changes_between_members_as_percent_of_their_mean_size": 23.1}, "RPBE against r²SCAN": {"on_each_member's_sign": {"agree": 2, "disagree": 0}, "on_each_pair's_order": {"agree": 1, "disagree": 0}, "mean_difference": -73.0, "mean_absolute_difference_as_percent_of_the_mean_size": 2.7, "mean_absolute_difference_in_changes_between_members_as_percent_of_their_mean_size": 7.8}}}]}